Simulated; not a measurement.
{"formula": "Rb2CoAgH6", "space_group": "P-3m1", "property": "elastic stiffness", "method": {"name": "r²SCAN, from the stresses under strains of about 1% with the atoms relaxed, at 0 K", "program": "dft", "known_error": "In our tests of r²SCAN on semiconductors and insulators without moments, the bulk modulus was typically 6% from the measured one (167 crystals), and the shear modulus 4%, mostly too high (57)."}, "notes": ["The constants are the independent ones, in Voigt's notation, with x along a and y in the plane of a and b.", "The first three moduli are a polycrystal's, as Hill's means of Reuss's and Voigt's bounds, and they give the sound speeds and the Debye temperature. The hydrostatic bulk modulus is a single crystal's, in the limit of zero pressure. The minimum conductivity is Cahill's estimate of what vibrations alone would carry in the same solid fully disordered, at high temperature, and isn't the crystal's.", "An elastically stable crystal can still have unstable vibrations.", "The remaining notes are on the crystal's structure and ground state.", "The gap in r²SCAN is typically 20 to 30% too narrow, by our tests."], "caution": "Some of these results are doubtful; see the notes after them.", "values": {"bulk_modulus_GPa": 24.4, "shear_modulus_GPa": 12.3, "young_modulus_GPa": 31.6, "poisson_ratio": 0.28, "elastically_stable": true, "elastic_constants_GPa": {"C11": 38.4, "C12": 13.9, "C13": 2.3, "C33": 125, "C44": 4.7, "C14": -0.4}, "density_g_per_cm3": 3.77, "hydrostatic_bulk_modulus_GPa": 22.3, "bulk_modulus_bounds_GPa": [22.3, 26.6], "shear_modulus_bounds_GPa": [8.1, 16.6], "universal_anisotropy_index": 5.5, "bulk_over_shear_modulus": 1.98, "young_moduli_along_x_y_z_GPa": [33.3, 33.3, 125], "linear_compressibilities_along_x_y_z_per_TPa": [18.8, 18.8, 7.29], "longitudinal_sound_speed_km_per_s": 3.29, "transverse_sound_speed_km_per_s": 1.81, "mean_sound_speed_km_per_s": 2.01, "debye_temperature_K": 242, "minimum_lattice_thermal_conductivity_W_per_m_K": 0.63}, "structure": {"cell": {"a": 5.869, "c": 5.076}, "sites": [["Rb", "2d", "1/3", "2/3", 0.2366], ["Co", "1a", 0, 0, 0], ["Ag", "1b", 0, 0, 0.5], ["H", "6i", 0.1277, 0.8723, 0.8298]], "relaxed_in": "r²SCAN", "starting_structure": "a guess, made by putting other elements into another crystal's structure, and relaxing or resizing it with learned potentials"}, "ground_state": {"method": "r²SCAN", "program": "dft", "energy_above_hull_meV_per_atom": 0, "magnetic_order": "none"}, "notes_on_the_results": {"notes": ["The crystal is so anisotropic that its polycrystal's shear modulus, and what follows from that, is only a rough guide."]}, "run_times": {"this_property": ["r²SCAN relaxation in a fixed cell for the elastic constants, 4 runs (10 atoms, 150 k-points): from 4 s (4 steps) to 10 s (3 steps) on 16 vCPUs, summing to 28 s.", "r²SCAN relaxation in a fixed cell for the elastic constants (10 atoms, 150 k-points, 3 steps): 18 s on 4 vCPUs (Intel Xeon).", "Together these used 8.7 vCPU-minutes."]}}